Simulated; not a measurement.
{"material": "F-43m SiC(110) on R3m GeTe(11-20)", "family": "junctions of semiconductors and insulators", "design": {"substrate": "GeTe", "film": "SiC", "fit": 1}, "method": "One abrupt interface between two stoichiometric slabs in vacuum, at 0 K, with the film strained to the substrate. Indices are on the axes of each space group's standard setting. Each crystal was relaxed beforehand in r²SCAN+rVV10 in VASP. The learned potential PET-MAD ranked its faces and endings, and with D3 chose the arrangement, and but for magnetic metals and some other magnets set the film's thinning and inner displacements and each slab's far face, which DFT holds as they are. r²SCAN+rVV10 in our DFT code (PAW, 480 eV, dipole correction) relaxed up to 6 Å on each side of the interface, and the same atoms of each slab alone, for up to three pairs of endings. The values are those of the pair with the highest work of separation less the cost of its two cuts, which is the potential's. Band edges are those of the unstrained bulk crystals in HSE06, plus any spin–orbit shift, lined up by the atoms' potentials in each slab's middle, and followed to the interface along any field there. The spin–orbit shifts of GeTe are HSE06's own, on that build. They're how far the whole zone's edges move, against the mean potential, when the coupling is turned on.", "check_against_measurements": {"summary": "The valence offsets were compared with published measurements on 103 pairs, whatever face was measured, and the conduction offsets on 40, many of them derived from measured gaps. They were 0.91 and 0.93 eV off (root mean square). Half of the valence offsets were within 0.38 eV, but 19 missed by over 1 eV, and the worst by 3.9 eV. Sorted afterwards, those with a face that is said to be made neutral by a partly filled plane, or with a warning of a field, did no better than predicting no change, and those with a gap of over 6 eV were about 1.2 eV off. The work and the dipole are unchecked. About a fifth of the library was added after this comparison: most of its magnets, ordered alloys and semimetals, every crystal of over 24 atoms, and those with Pr, Nd or a noble gas.", "properties": {"valence offset": {"bar": "missed, with a mean error in a change of 0.92 eV, against a bar of 0.35 and 1.76 for predicting no change", "least_change_taken_as_resolved": "0.95 eV"}, "conduction offset": {"bar": "missed, with a mean error in a change of 0.70 eV, against a bar of 0.35 and 1.42 for predicting no change", "least_change_taken_as_resolved": "0.95 eV"}}}, "known_limit": "Our DFT code often warns that a k-mesh, which is shifted off Γ, lacks the crystal's symmetry. For 107 bulk crystals with that warning, the HSE06 gaps were within 0.1 eV of VASP's. Its effect on the slabs is untested.", "warnings": ["Nothing tests how far the two crystals would react in time, or whether this interface could be grown. Other faces, endings or oxygen contents can give very different values."], "caution": "Some of these results are doubtful; see the notes after them.", "substrate": {"formula": "GeTe", "space_group": "R3m", "lattice_lengths_A": [4.177, 4.177, 10.751], "face": "(11-20)", "cells_in_the_ending": 1, "outer_planes_before_relaxing": "GeTe, GeTe at 2.1 Å", "on_the_relaxed_bare_face": "each element's outermost atom lies at a depth of 0.0 Å for Te and 0.2 Å for Ge", "hse06_gap_eV": 0.6, "r2scan_rvv10_gap_without_spin_orbit_coupling_eV": 0.55, "spin_orbit_coupling_included": true, "bare_ionisation_energy_eV": 4.68, "bare_electron_affinity_eV": 4.08}, "film": {"formula": "SiC", "space_group": "F-43m", "lattice_lengths_A": [4.35, 4.35, 4.35], "face": "(110)", "cells_in_the_ending": 1, "outer_planes_before_relaxing": "SiC, SiC at 1.5 Å", "on_the_relaxed_bare_face": "each element's outermost atom lies at a depth of 0.0 Å for C and 0.2 Å for Si", "note": "The lattice lengths are the unstrained crystal's, and the bare levels the strained film's.", "hse06_gap_eV": 2.22, "r2scan_rvv10_gap_without_spin_orbit_coupling_eV": 1.68, "spin_orbit_coupling_included": false, "bare_ionisation_energy_eV": 6.6, "bare_electron_affinity_eV": 4.37}, "fit": "2 cells of SiC(110) on 1 of GeTe(11-20), with [001] along [1-10-1], in 25.9 Å² and 70 atoms; the film is strained by +0.9% and −4.0% in the plane and +0.4% along its normal", "values": {"valence_offset_eV": -1.24, "conduction_offset_eV": 0.38, "work_of_separation_J_per_m2": 2.14, "shortest_distance_across_A": 2.02, "interface_dipole_eV": 0.67, "alignment": "straddling (type I), with the lower conduction edge in GeTe and the higher valence edge in GeTe"}, "standard_errors": {}, "definitions": {"valence_offset_eV": "The film's valence edge less the substrate's.", "conduction_offset_eV": "The film's conduction edge less the substrate's.", "work_of_separation_J_per_m2": "The energy to part the interface into two relaxed slabs, with the film still strained.", "shortest_distance_across_A": "The shortest distance between an atom of the substrate and one of the film.", "interface_dipole_eV": "How far joining raises the film's levels against the substrate's, from where a common vacuum level puts them."}, "search": ["the learned potential PET-MAD, with D3's dispersion, relaxed 32 placings, and has a work of separation of 2.12 J/m² for this one", "GeTe ends, before relaxing and in one cell of its face, in GeTe, GeTe at 2.1 Å", "SiC ends, before relaxing and in one cell of its face, in SiC, SiC at 1.5 Å"], "other_endings": [], "bonding": "shortest distance across 2.02 Å (C–Ge, the film's atom first); contacts within 1.17 times their covalent radii and 0.7 Å of both atoms' shortest: C–Ge 3.9 per nm² at 2.02 Å, Si–Ge 3.9 per nm² at 2.54 Å, Si–Te 3.9 per nm² at 2.57 Å", "structure": {"cell_A": [[4.32, 0.0, 0.0], [0.281, 6.002, 0.0], [0.0, 0.0, 53.76]], "symbols": "Ge Te Ge Te Ge Te Ge Te Ge Te Ge Te Ge Te Ge Te Ge Te Ge Te Ge Te Si C Si C Si C Si C Si C Si C Si C Si C Si C Si C Si C Si C Si C Si C Si C Si C Si C Si C Si C Si C Si C Si C Si C Si C", "substrate_atoms": 22, "positions_from_the_learned_potential_A": [[4.02, 0.07, 7.28], [4.1, 2.76, 7.01], [2.08, 2.94, 8.89], [2.08, 5.78, 9.08], [4.23, 0.08, 11.35], [4.14, 2.79, 11.27], [2.28, 2.99, 13.34], [2.13, 5.79, 13.34], [4.58, 5.99, 15.42], [4.15, 2.79, 15.42], [2.28, 2.99, 17.51], [2.13, 5.79, 17.51], [4.58, 5.99, 19.6], [4.15, 2.79, 19.6], [2.28, 2.99, 21.69], [2.13, 5.79, 21.69], [4.58, 5.95, 23.86], [4.21, 2.82, 23.69], [2.33, 3.01, 25.71], [2.1, 5.74, 26.1], [0.77, 5.06, 28.36], [4.26, 2.62, 27.61], [0.78, 4.31, 46.5], [4.18, 2.84, 46.75], [3.09, 2.81, 45.25], [2.09, 4.34, 45.21], [1.0, 4.31, 43.64], [4.15, 2.84, 43.67], [3.09, 2.81, 42.12], [2.07, 4.34, 42.12], [1.0, 4.31, 40.58], [4.16, 2.84, 40.58], [3.09, 2.81, 39.03], [2.07, 4.34, 39.03], [1.0, 4.31, 37.49], [4.16, 2.84, 37.49], [3.09, 2.81, 35.94], [2.07, 4.34, 35.94], [1.0, 4.31, 34.4], [4.16, 2.84, 34.4], [3.09, 2.81, 32.85], [2.07, 4.33, 32.86], [1.0, 4.31, 31.33], [4.15, 2.84, 31.27], [2.95, 2.77, 29.8], [2.06, 4.39, 29.77], [0.64, 1.31, 46.5], [4.32, 5.84, 46.75], [3.23, 5.81, 45.25], [1.95, 1.34, 45.21], [0.86, 1.31, 43.64], [4.29, 5.84, 43.67], [3.23, 5.81, 42.12], [1.93, 1.34, 42.12], [0.86, 1.31, 40.58], [4.3, 5.84, 40.58], [3.23, 5.81, 39.03], [1.93, 1.34, 39.03], [0.86, 1.31, 37.49], [4.3, 5.84, 37.49], [3.23, 5.81, 35.94], [1.93, 1.34, 35.94], [0.86, 1.31, 34.4], [4.3, 5.84, 34.41], [3.22, 5.82, 32.88], [1.92, 1.34, 32.86], [0.87, 1.31, 31.28], [4.32, 5.84, 31.36], [3.22, 5.83, 29.86], [1.93, 1.29, 29.79]], "relaxed_positions_A": [[4.02, 0.07, 7.28], [4.1, 2.76, 7.01], [2.08, 2.94, 8.89], [2.08, 5.78, 9.08], [4.23, 0.08, 11.35], [4.14, 2.79, 11.27], [2.28, 2.99, 13.34], [2.13, 5.79, 13.34], [4.58, 5.99, 15.42], [4.15, 2.79, 15.42], [2.28, 2.99, 17.51], [2.13, 5.79, 17.51], [4.58, 5.99, 19.6], [4.15, 2.79, 19.6], [2.28, 2.99, 21.69], [2.13, 5.79, 21.69], [4.6, 5.91, 23.82], [4.21, 2.82, 23.68], [2.36, 2.99, 25.73], [2.12, 5.72, 26.06], [0.8, 5.04, 28.36], [4.3, 2.59, 27.6], [0.79, 4.29, 46.51], [4.19, 2.82, 46.77], [3.1, 2.8, 45.26], [2.1, 4.32, 45.22], [1.01, 4.29, 43.65], [4.17, 2.82, 43.68], [3.11, 2.8, 42.13], [2.08, 4.32, 42.13], [1.01, 4.3, 40.59], [4.17, 2.82, 40.59], [3.1, 2.8, 39.04], [2.08, 4.32, 39.04], [1.01, 4.3, 37.5], [4.17, 2.82, 37.5], [3.1, 2.8, 35.95], [2.08, 4.32, 35.95], [1.02, 4.3, 34.41], [4.17, 2.82, 34.4], [3.11, 2.79, 32.85], [2.09, 4.31, 32.87], [1.01, 4.3, 31.34], [4.17, 2.83, 31.27], [2.97, 2.75, 29.79], [2.08, 4.37, 29.76], [0.65, 1.29, 46.51], [4.33, 5.82, 46.77], [3.25, 5.8, 45.26], [1.96, 1.32, 45.22], [0.87, 1.29, 43.65], [4.31, 5.82, 43.68], [3.25, 5.8, 42.13], [1.94, 1.32, 42.13], [0.87, 1.3, 40.59], [4.31, 5.82, 40.59], [3.24, 5.8, 39.04], [1.94, 1.32, 39.04], [0.87, 1.3, 37.5], [4.31, 5.82, 37.5], [3.24, 5.8, 35.95], [1.94, 1.32, 35.95], [0.88, 1.3, 34.41], [4.31, 5.82, 34.41], [3.24, 5.8, 32.88], [1.93, 1.32, 32.86], [0.89, 1.29, 31.28], [4.33, 5.82, 31.36], [3.23, 5.81, 29.87], [1.95, 1.28, 29.77]], "largest_force_eV_per_A": 0.015}, "notes_on_the_results": {"warnings": ["The crystals have begun to react or mix, and the values include that. These atoms have lost at least half of their shortest bonds to their own crystal, and are bonded to the other: 1 Ge of GeTe (from Te to C).", "The comparison with measurements had no search of the whole zone, and took every spin–orbit shift from r²SCAN, so it doesn't test how the edges of GeTe are found here."]}, "run_times": ["structure search with the learned potential PET-MAD and D3 (70 atoms): 184 s on 16 vCPUs (AMD EPYC).", "r²SCAN+rVV10 potentials and edges of a bulk crystal in our DFT code, 2 runs (2 atoms): 6 to 11 s each on 16 vCPUs (AMD EPYC, Intel Xeon).", "HSE06 band edges of a bulk crystal in our DFT code, 2 runs (2 atoms): 8 to 11 s each on 16 vCPUs (AMD EPYC, Intel Xeon).", "r²SCAN+rVV10 relaxation of a slab in our DFT code, 3 runs (22 to 70 atoms): 27 to 114 s each on 16 vCPUs (AMD EPYC).", "r²SCAN+rVV10 single point of a slab in our DFT code, 3 runs (22 to 70 atoms): 16 to 97 s each on 16 vCPUs (AMD EPYC).", "HSE06 band edges of GeTe, at listed points and over the zone, in our DFT code (2 atoms): 11 s on 16 vCPUs (AMD EPYC).", "HSE06 band edges of GeTe over the zone, without and with spin–orbit coupling, each started from r²SCAN, in our DFT code (2 atoms): 110 s on 16 vCPUs (Intel Xeon).", "HSE06 band edges of SiC, at listed points and over the zone, in our DFT code (2 atoms): 7 s on 16 vCPUs (Intel Xeon)."]}